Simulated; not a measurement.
{"title": "Ordered monolayers of R–PO(OH)₂ (R = octyl) on bare Rh(111)", "method": "Plane-wave PAW DFT in VASP 6.6.1, at 0 K with no vibrations. rev-vdW-DF2 relaxed the structures, and r²SCAN+rVV10, optB88-vdW and BEEF-vdW are single points on those. The three vdW-DFs use VASP's recommended PAW datasets at 500 eV, and r²SCAN+rVV10 harder ones at 600 eV. The single points have real-space projectors, a dipole correction and on a metal a finer mesh of k-points than the relaxations. Smearing is Gaussian, of 0.15 eV on a metal and otherwise 0.03, and energies are extrapolated to none. At each density, rigid molecules with extended chains were packed from random starts, the learned potential PET-MAD-S with D3 relaxed and varied the best of those, and DFT relaxed the lowest few. The free molecule is the lowest of up to four conformers, with its chain extended. A second search on the potential began from the lowest arrangements of the heads and their protons that it had found with ethyl tails.", "known_errors": "This kind of calculation missed our marks against measured monolayers, each of which was compared at its measured density, or else at the one with the lowest energy per molecule. For 33 layers the change of work function was off by 0.5 to 0.6 eV (69 to 87%, by the functional), mostly too negative, which is about as poor as guessing one value. Only 8 of those were measured from a clean face, and there rev-vdW-DF2 was off by 0.4 eV (56%). The tilts of 22 were off by 23° (109%), mostly too large. The thicknesses of 13 were off by 18%, and the densities of 18 by 19%, both mostly too small. The energies are unchecked. A second, harder search of 55 random layers found a packing over 0.1 eV lower for 3 of them, by up to 0.3 eV (16%). It moved their changes of work function, which depend strongly on the packing, by about 0.14 eV (12%) on average, and by up to 1.6 eV. Finer k-points moved 16 layers' energies by at most 0.02 eV (0.3% on average). The layer is a perfect crystal with at most three molecules in its cell, on a flat face. So small a cell can space the heads unevenly, which overstates a layer's crowding. A real layer has disordered chains, domains and pinholes, and may rebuild the face, as thiolates do on Cu, Ag and Au by binding adatoms. The search started from the stated form of the head, with acidic protons free to move, so another form may be lower. No barrier to forming the layer, or to its falling apart, was calculated. The energies leave out the entropy that a gas loses on binding, and any solvent, so they don't by themselves say which density forms. ", "face": {"name": "bare Rh(111)", "made": "The slab was cut from the bulk crystal, with 4 atomic layers. The lowest 2 are held at the bulk's places. It keeps the lattice constants of r²SCAN+rVV10, and was relaxed again in each layer's own cell.", "caveat": "In r²SCAN+rVV10 this slab is slightly lower with weak magnetic moments, which are probably an artefact of the functional."}, "molecule": {"formula": "C₈H₁₉O₃P", "smiles": "OP(=O)(O)CCCCCCCC", "R": "octyl"}, "equation": "R–PO(OH)₂ → RPO₃H* + ½ H₂", "notation": "* marks what is on the face, and a negative energy is downhill from the clean face and the gas. A tilt is from the face's normal, and the thickness runs from the clean face's highest atom to each molecule's highest, both other than H, and is averaged over the cell's molecules. The change of work function is that of the vacuum level over the face, against that under the slab.", "layers": [{"molecules_per_nm²": 4.6, "area_per_molecule_Å²": 21.7, "molecules_in_the_cell": 2, "k_points": "5×9", "energy_of_the_equation_per_molecule_eV": {"rev-vdW-DF2": -2.06, "r²SCAN+rVV10": -2.34, "optB88-vdW": -2.46, "BEEF-vdW": -1.47}, "energy_per_area_in_rev-vdW-DF2_eV_per_nm²": -9.5, "change_of_work_function_eV": {"rev-vdW-DF2": -1.58, "r²SCAN+rVV10": -1.48, "optB88-vdW": -1.52, "BEEF-vdW": -1.35}, "work_function_of_the_clean_slab_eV": {"rev-vdW-DF2": 5.46, "r²SCAN+rVV10": 5.25, "optB88-vdW": 5.47, "BEEF-vdW": 5.36}, "tilt_of_each_tail_degrees": [36, 34], "thickness_Å": 11.7, "gauche_bonds_within_the_cell's_tails": 0, "each_molecule's_bonds_to_the_face_Å": ["O–Rh 2.10, O–Rh 2.13", "O–Rh 2.11, O–Rh 2.15"], "packings_relaxed_with_the_potential": 240, "DFT's_other_packings_above_it_eV_per_molecule": [0.05, 0.07, 0.09]}, {"molecules_per_nm²": 4.02, "area_per_molecule_Å²": 24.9, "molecules_in_the_cell": 1, "k_points": "8×9", "energy_of_the_equation_per_molecule_eV": {"rev-vdW-DF2": -2.08, "r²SCAN+rVV10": -2.38, "optB88-vdW": -2.47, "BEEF-vdW": -1.4}, "energy_per_area_in_rev-vdW-DF2_eV_per_nm²": -8.4, "change_of_work_function_eV": {"rev-vdW-DF2": -1.62, "r²SCAN+rVV10": -1.54, "optB88-vdW": -1.6, "BEEF-vdW": -1.43}, "work_function_of_the_clean_slab_eV": {"rev-vdW-DF2": 5.46, "r²SCAN+rVV10": 5.25, "optB88-vdW": 5.47, "BEEF-vdW": 5.37}, "tilt_of_each_tail_degrees": [48], "thickness_Å": 10.0, "gauche_bonds_within_the_cell's_tails": 0, "each_molecule's_bonds_to_the_face_Å": ["O–Rh 2.11, O–Rh 2.15"], "packings_relaxed_with_the_potential": 239, "DFT's_other_packings_above_it_eV_per_molecule": [0.03, 0.09, 0.18]}, {"molecules_per_nm²": 3.22, "area_per_molecule_Å²": 31.1, "molecules_in_the_cell": 1, "k_points": "6×9", "energy_of_the_equation_per_molecule_eV": {"rev-vdW-DF2": -2.06, "r²SCAN+rVV10": -2.34, "optB88-vdW": -2.42, "BEEF-vdW": -1.55}, "energy_per_area_in_rev-vdW-DF2_eV_per_nm²": -6.6, "change_of_work_function_eV": {"rev-vdW-DF2": -1.44, "r²SCAN+rVV10": -1.37, "optB88-vdW": -1.4, "BEEF-vdW": -1.25}, "work_function_of_the_clean_slab_eV": {"rev-vdW-DF2": 5.46, "r²SCAN+rVV10": 5.26, "optB88-vdW": 5.47, "BEEF-vdW": 5.37}, "tilt_of_each_tail_degrees": [54], "thickness_Å": 9.2, "gauche_bonds_within_the_cell's_tails": 0, "each_molecule's_bonds_to_the_face_Å": ["O–Rh 2.11, O–Rh 2.14"], "packings_relaxed_with_the_potential": 239, "DFT's_other_packings_above_it_eV_per_molecule": [0.01, 0.08, 0.14]}], "between_the_densities": {"molecules_per_nm²_with_the_lowest_energy_per_molecule": {"rev-vdW-DF2": 4.02, "r²SCAN+rVV10": 4.02, "optB88-vdW": 4.02, "BEEF-vdW": 3.22}, "one_density_is_within_0.05_eV_of_the_lowest_in_every_method": false, "energy_of_each_added_molecule_eV": {"from 3.22 to 4.02 per nm²": {"rev-vdW-DF2": -2.2, "r²SCAN+rVV10": -2.5, "optB88-vdW": -2.7, "BEEF-vdW": -0.8}, "from 4.02 to 4.60 per nm²": {"rev-vdW-DF2": -1.9, "r²SCAN+rVV10": -2.0, "optB88-vdW": -2.4, "BEEF-vdW": -1.9}}, "note": "An added molecule's energy is a small difference between two layers, which magnifies their errors several times."}, "structure_of_one_layer": {"molecules_per_nm²": 4.6, "cell_Å": [[-6.696, -6.959, 0.0], [4.018, -2.32, 0.0], [0.0, 0.0, 42.0]], "atoms_Å": ["Rh 2.68 -3.09 1.00 held", "Rh 0.00 -1.55 3.19 held", "Rh 1.35 -2.31 5.37", "Rh 2.66 -3.13 7.54", "Rh 0.00 -3.09 1.00 held", "Rh 1.34 -3.87 3.19 held", "Rh -1.33 -2.32 5.33", "Rh -0.01 -3.11 7.48", "Rh -2.68 -7.73 1.00 held", "Rh -5.36 -6.19 3.19 held", "Rh -4.02 -6.96 5.38", "Rh -2.68 -7.74 7.51", "Rh 1.34 -0.77 1.00 held", "Rh 2.68 -1.55 3.19 held", "Rh 0.00 0.00 5.37", "Rh 1.34 -0.78 7.58", "Rh -1.34 -5.41 1.00 held", "Rh 0.00 -6.19 3.19 held", "Rh -2.68 -4.65 5.36", "Rh -1.32 -5.40 7.58", "Rh -4.02 -5.41 1.00 held", "Rh -2.68 -6.19 3.19 held", "Rh -1.33 -6.95 5.40", "Rh -4.02 -5.43 7.60", "Rh -2.68 -3.09 1.00 held", "Rh -1.34 -3.87 3.19 held", "Rh 0.00 -4.64 5.34", "Rh -2.68 -3.09 7.47", "O -5.49 -7.84 9.71", "P -6.87 -7.69 10.38", "O -8.04 -8.26 9.58", "O -7.16 -6.16 10.71", "C -6.74 -8.57 11.94", "C -7.97 -8.50 12.86", "C -7.81 -9.42 14.06", "C -9.05 -9.52 14.95", "C -8.87 -10.49 16.11", "C -10.08 -10.64 17.02", "C -9.85 -11.63 18.16", "C -11.06 -11.78 19.09", "H -8.06 -5.84 10.35", "H -5.83 -8.21 12.46", "H -6.54 -9.62 11.65", "H -8.86 -8.80 12.28", "H -8.12 -7.46 13.19", "H -6.95 -9.09 14.68", "H -7.55 -10.43 13.71", "H -9.91 -9.84 14.33", "H -9.32 -8.52 15.34", "H -8.60 -11.49 15.70", "H -7.99 -10.18 16.71", "H -10.35 -9.65 17.44", "H -10.96 -10.96 16.42", "H -8.97 -11.30 18.74", "H -9.59 -12.61 17.73", "H -10.86 -12.52 19.88", "H -11.95 -12.11 18.53", "H -11.31 -10.82 19.57", "O -1.30 -4.96 9.68", "P -2.66 -4.94 10.44", "O -3.81 -5.62 9.69", "O -3.08 -3.46 10.82", "C -2.30 -5.77 12.00", "C -3.48 -5.97 12.95", "C -3.09 -6.92 14.09", "C -4.21 -7.16 15.11", "C -3.82 -8.17 16.20", "C -4.91 -8.40 17.24", "C -4.52 -9.41 18.32", "C -5.63 -9.64 19.35", "H -3.92 -3.13 10.35", "H -1.49 -5.20 12.48", "H -1.88 -6.75 11.70", "H -4.34 -6.39 12.40", "H -3.81 -5.00 13.36", "H -2.20 -6.53 14.61", "H -2.78 -7.89 13.65", "H -5.12 -7.51 14.59", "H -4.49 -6.20 15.59", "H -3.55 -9.13 15.72", "H -2.90 -7.82 16.70", "H -5.18 -7.44 17.71", "H -5.84 -8.75 16.73", "H -3.61 -9.06 18.83", "H -4.25 -10.37 17.84", "H -5.33 -10.39 20.10", "H -6.55 -10.01 18.86", "H -5.89 -8.71 19.87"]}, "run_times": ["rev-vdW-DF2 relaxation of a molecule in VASP, with the learned potential PET-MAD-S choosing the steps, 4 runs (31 atoms): 406 to 775 s each on 32 vCPUs (AMD EPYC).", "single points of a molecule in VASP, in rev-vdW-DF2, optB88-vdW, BEEF-vdW (31 atoms): 419 s on 32 vCPUs (AMD EPYC).", "single points of a molecule in VASP, in r²SCAN+rVV10 (31 atoms): 472 s on 32 vCPUs (AMD EPYC).", "rev-vdW-DF2 relaxation of a molecule in VASP, with the learned potential PET-MAD-S choosing the steps (2 atoms): 160 s on 8 vCPUs (AMD EPYC).", "single points of a molecule in VASP, in rev-vdW-DF2, optB88-vdW, BEEF-vdW (2 atoms): 206 s on 8 vCPUs (AMD EPYC).", "single points of a molecule in VASP, in r²SCAN+rVV10 (2 atoms): 183 s on 8 vCPUs (AMD EPYC).", "search over packings with the learned potential PET-MAD-S and D3, 6 runs (52 to 88 atoms): 280 to 533 s each on 32 vCPUs (AMD EPYC, Intel Xeon).", "rev-vdW-DF2 relaxation in VASP, with the learned potential PET-MAD-S choosing the steps, 4 runs (88 atoms): 3,184 to 22,507 s each on 32 vCPUs (AMD EPYC, Intel Xeon).", "rev-vdW-DF2 relaxation in VASP, with the learned potential PET-MAD-S choosing the steps, 15 runs (16 to 50 atoms): 943 to 4,140 s each on 16 vCPUs (AMD EPYC, Intel Xeon).", "single points in VASP, in rev-vdW-DF2, optB88-vdW, BEEF-vdW (88 atoms): 4,659 s on 32 vCPUs (AMD EPYC).", "single points in VASP, in r²SCAN+rVV10, 6 runs (16 to 88 atoms): 2,300 to 14,069 s each on 32 vCPUs (AMD EPYC).", "single points in VASP, in rev-vdW-DF2, with spin (88 atoms): 1,645 s on 32 vCPUs (Intel Xeon).", "single points in VASP, in rev-vdW-DF2, optB88-vdW, BEEF-vdW, 7 runs (16 to 50 atoms): 2,597 to 6,991 s each on 16 vCPUs (AMD EPYC, Intel Xeon).", "search over packings with the learned potential PET-MAD-S and D3, 12 runs (28 to 50 atoms): 192 to 625 s each on 16 vCPUs (AMD EPYC, Intel Xeon).", "single points in VASP, in rev-vdW-DF2, with spin, 2 runs (46 to 50 atoms): 1,471 to 2,060 s each on 16 vCPUs (AMD EPYC)."]}